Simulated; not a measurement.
{"subject": "Diffusion of C in place of Si, with one Si vacancy, along the (211) twin boundary of WSi2 (C11b)", "series": ["Vacancies, alone or with a guest, diffusing along the (211) twin boundary of WSi2 (C11b), in which the moving element changes", "Diffusion of C in place of Si, with one Si vacancy, along grain boundaries of WSi2 (C11b), in which the boundary changes"], "method": "Plane-wave PAW r²SCAN, at a cutoff of 390 eV, with no spin–orbit coupling, zero-point energy, tunnelling or entropy. The periodic cell has 162 sites and one defect, 8.4 Å from its images. Its size is fixed, as are the atoms at its second boundary, 12.9 Å away. The perfect crystal's cell has 81 sites, and meshes that are about as dense. The perfect crystal's lowest form was also relaxed in r²SCAN in a cell of 432 sites. That changes its lowest energy by -0.51 eV in r²SCAN, -0.44 eV in PBEsol and -0.43 eV in RPBE, and the segregation energies count from there. The perfect crystal's barriers are still the smaller cell's. A learned potential proposed the defect's forms and the hops between them, some of several atoms at once, within about 4.5 Å of the boundary. An optimiser of ours then relaxed on r²SCAN's forces the forms that might be lowest, and the forms and saddles of the lowest routes, aiming at 0.03 eV/Å, on 4 k-points and with a Gaussian smearing of 0.25 eV. Those runs had no spin. Hops in which atoms pass from site to site in a ring round the cell, or that take an antisite about half its width from the rest of the defect, were left out. Each relaxed hop was traced from end to end, in steps that move no atom by more than about 1 Å, so a short one may have no points but its ends and its top. No frequencies were calculated. Each energy is a single point on 27 k-points, with a search for lower electronic states, extrapolated from a smearing of 0.15 eV. There the program solves a few k-points and interpolates to the rest, and the search's trials take a coarser mesh. The other methods are such single points on r²SCAN's deciding structures, on 27 k-points, scaled to their own volume of WSi2: PBEsol (390 eV, lengths × 0.9988) and RPBE (390 eV, lengths × 1.011). Lengths, charges and moments are r²SCAN's. A route is a chain of hops that carries C on without end, at least partly along the named direction, and its migration barrier is its highest point over that defect's lowest form. A guest and its vacancy or extra atom travel together, within about half the cell's width, so routes on which they part are left out. Of the host's atoms only Si was sent from site to site, so forms and routes with antisites weren't sought, though any that turned up count. They could raise or lower the barrier. Each migration barrier counts from the lowest state in its own cell, so where the boundary binds the mover it can have a higher one than the crystal and still carry more.", "known_errors": "In random cases without a gap, a second search, twice as hard and on another potential, changed the easiest direction's value by 0.03 eV on average (2% of the mean value), and by over 0.1 eV in 4 of 32, and the other direction's by 0.02 eV on average (1% of the mean value), and by over 0.1 eV in 3 of 32. In tests, mostly of metals' grain boundaries, a new search in a cell of about twice the area changed the easiest direction's value by 0.15 eV on average (8% of the mean value), and by over 0.1 eV in 7 of 12, and the other direction's by 0.13 eV on average (6% of the mean value), and by over 0.1 eV in 3 of 11. One ordered boundary or interface at 0 K isn't a real one, which is more disordered and has many routes. In MoSi2 and WSi2 a defect's energy can converge slowly with the cell's size. So a weak binding's sign may differ at a lower coverage. ", "lab_check": "Too few measurements could be compared to pass or fail our migration barriers in conducting compounds. The mean error of r²SCAN was 1.56 eV for 3 loosely measured activation energies of guests in films of TiN (205% of their size, with all of ours too high). Such measurements disagree widely, and a film may have open gaps between its grains.", "clean_boundary": {"method": "r²SCAN", "crystal": "C11b", "disorientation_deg": 42.16, "energy_J_m2": 1.596, "excess_volume_A": 0.22, "work_of_separation_J_m2": 3.33, "roomiest_hole_radius_A": 2.23, "roomiest_hole_radius_in_the_bulk_A": 1.74, "repeat_in_coincidence_cells": 1, "found_by": "A search of 1,173 trials on interatomic potentials, ranked by the learned PET-MAD, varied the grains' slide, the boundary's number of atoms and its repeat, at the crystal's composition. r²SCAN relaxed the lowest candidates, and this is the lowest of those that ended soundly, or the simplest that ties with it."}, "in_the_perfect_crystal": [{"defect": "C in place of Si, with one Si vacancy", "searched": {"PET-MAD": {"starts": 42, "forms": 17, "paths": 288}, "r²SCAN": {"forms": 5, "paths": 4, "further_tops_looked_at": 19}}, "forms": [{"form": "A", "C": {"neighbours_A": {"W": [2.21, 2.21, 2.21, 2.21]}, "next_atom_beyond_those_A": 3.35, "Voronoi_volume_A3": 15.2, "from_the_nearest_Si_site_A": 1.29, "Bader_charge_e": -1.15}, "emptiest_Si_site_before_it_was_emptied": {"neighbours_A": {"Si": [2.58, 2.63, 2.63, 2.63, 2.63, 3.21, 3.21, 3.21, 3.21], "W": [2.61, 2.61, 2.61, 2.61, 2.61]}, "next_atom_beyond_those_A": 4.12, "Voronoi_volume_A3": 13.4}, "nearest_atom_to_that_site_now_A": 1.29, "C_to_that_A": 1.29, "over_the_lowest_form_eV": {"r²SCAN": 0.0}}, {"form": "B", "C": {"neighbours_A": {"Si": [1.87, 1.87]}, "next_atom_beyond_those_A": 2.41, "Voronoi_volume_A3": 14.2, "from_the_nearest_Si_site_A": 1.69, "Bader_charge_e": -2.07}, "emptiest_Si_site_before_it_was_emptied": {"neighbours_A": {"Si": [2.58, 2.63, 2.63, 2.63, 2.63, 3.21, 3.21, 3.21, 3.21], "W": [2.61, 2.61, 2.61, 2.61, 2.61]}, "next_atom_beyond_those_A": 4.12, "Voronoi_volume_A3": 13.4}, "nearest_atom_to_that_site_now_A": 1.7, "C_to_that_A": 1.7, "over_the_lowest_form_eV": {"r²SCAN": 0.49}}, {"form": "C", "C": {"neighbours_A": {"Si": [1.93, 1.93]}, "next_atom_beyond_those_A": 2.43, "Voronoi_volume_A3": 14.5, "from_the_nearest_Si_site_A": 1.65, "Bader_charge_e": -1.95}, "emptiest_Si_site_before_it_was_emptied": {"neighbours_A": {"Si": [2.58, 2.63, 2.63, 2.63, 2.63, 3.21, 3.21, 3.21, 3.21], "W": [2.61, 2.61, 2.61, 2.61, 2.61]}, "next_atom_beyond_those_A": 4.12, "Voronoi_volume_A3": 13.4}, "nearest_atom_to_that_site_now_A": 1.65, "C_to_that_A": 1.65, "over_the_lowest_form_eV": {"r²SCAN": 0.6}}, {"form": "D", "C": {"neighbours_A": {"Si": [2.17], "W": [2.32, 2.37, 2.38, 2.38]}, "next_atom_beyond_those_A": 2.79, "Voronoi_volume_A3": 13.5, "from_the_nearest_Si_site_A": 0.46, "Bader_charge_e": -1.24}, "emptiest_Si_site_before_it_was_emptied": {"neighbours_A": {"Si": [2.58, 2.63, 2.63, 2.63, 2.63, 3.21, 3.21, 3.21, 3.21], "W": [2.61, 2.61, 2.61, 2.61, 2.61]}, "next_atom_beyond_those_A": 4.12, "Voronoi_volume_A3": 13.4}, "nearest_atom_to_that_site_now_A": 2.45, "C_to_that_A": 2.87, "over_the_lowest_form_eV": {"r²SCAN": 1.43}}], "main_hops": [{"hop": 1, "between_forms": ["D", "C"], "atoms_that_move_A": [["C", 1.87]], "C_at_the_top": {"neighbours_A": {"W": [2.2, 2.52, 2.54, 2.74, 2.86], "Si": [2.48, 2.6, 2.62, 2.93, 2.94, 2.95]}, "next_atom_beyond_those_A": 3.41, "Voronoi_volume_A3": 14.3, "Bader_charge_e": -1.01}, "top_over_its_two_ends_eV": {"r²SCAN": [0.07, 0.91]}, "top_over_the_lowest_form_eV": {"r²SCAN": 1.51}}, {"hop": 2, "between_forms": ["C", "B"], "atoms_that_move_A": [["Si", 2.72]], "Si_at_the_top": {"neighbours_A": {"C": [1.92], "Si": [2.29, 2.41], "W": [2.4, 2.42, 2.59]}, "next_atom_beyond_those_A": 3.1, "Voronoi_volume_A3": 13.7, "Bader_charge_e": 0.47}, "top_over_its_two_ends_eV": {"r²SCAN": [1.13, 1.24]}, "top_over_the_lowest_form_eV": {"r²SCAN": 1.73}}], "lowest_route_in_any_direction": {"hops_in_a_repeat": 8, "repeat_A": 4.54, "highest_hop": 2, "migration_barrier_eV": {"r²SCAN": 1.73, "PBEsol": 1.92, "RPBE": 1.78}}}], "at_the_boundary": [{"defect": "C in place of Si, with one Si vacancy", "searched": {"PET-MAD": {"starts": 169, "forms": 170, "paths": 739}, "r²SCAN": {"forms": 33, "paths": 7, "further_tops_looked_at": 60}}, "forms": [{"form": "A", "C": {"height_A": 0.91, "neighbours_A": {"Si": [1.97, 2.19], "W": [2.1, 2.11, 2.16]}, "next_atom_beyond_those_A": 3.21, "Voronoi_volume_A3": 11.9, "from_the_nearest_Si_site_A": 1.24, "Bader_charge_e": -1.8}, "emptiest_Si_site_before_it_was_emptied": {"height_A": 0.0, "neighbours_A": {"Si": [2.4, 2.4, 2.57, 2.78, 2.78], "W": [2.47, 2.48, 2.48, 2.5]}, "next_atom_beyond_those_A": 3.38, "Voronoi_volume_A3": 13.2}, "nearest_atom_to_that_site_now_A": 2.14, "C_to_that_A": 3.21, "over_the_lowest_form_eV": {"r²SCAN": 0.0}}, {"form": "B", "C": {"height_A": 0.0, "neighbours_A": {"W": [2.19, 2.19, 2.2], "Si": [2.24, 2.24]}, "next_atom_beyond_those_A": 2.7, "Voronoi_volume_A3": 11.6, "from_the_nearest_Si_site_A": 0.31, "Bader_charge_e": -1.37}, "emptiest_Si_site_before_it_was_emptied": {"height_A": 0.0, "neighbours_A": {"Si": [2.57, 2.67, 2.67, 2.73, 2.73], "W": [2.63, 2.63, 2.7, 2.75]}, "next_atom_beyond_those_A": 3.18, "Voronoi_volume_A3": 15.3}, "nearest_atom_to_that_site_now_A": 2.36, "C_to_that_A": 4.97, "over_the_lowest_form_eV": {"r²SCAN": 0.1}}, {"form": "C", "C": {"height_A": 0.09, "neighbours_A": {"Si": [1.8, 1.8]}, "next_atom_beyond_those_A": 2.19, "Voronoi_volume_A3": 12.8, "from_the_nearest_Si_site_A": 1.31, "Bader_charge_e": -2.27}, "emptiest_Si_site_before_it_was_emptied": {"height_A": 1.21, "neighbours_A": {"Si": [2.43, 2.51, 2.62, 2.67, 2.73], "W": [2.48, 2.6, 2.61, 2.67]}, "next_atom_beyond_those_A": 3.06, "Voronoi_volume_A3": 13.9}, "nearest_atom_to_that_site_now_A": 2.25, "C_to_that_A": 3.49, "over_the_lowest_form_eV": {"r²SCAN": 0.25}}, {"form": "D", "C": {"height_A": 1.78, "neighbours_A": {"Si": [1.94, 1.94, 2.03]}, "next_atom_beyond_those_A": 2.48, "Voronoi_volume_A3": 11.5, "from_the_nearest_Si_site_A": 1.6, "Bader_charge_e": -2.26}, "emptiest_Si_site_before_it_was_emptied": {"height_A": 1.21, "neighbours_A": {"Si": [2.43, 2.51, 2.62, 2.67, 2.73], "W": [2.48, 2.6, 2.61, 2.67]}, "next_atom_beyond_those_A": 3.06, "Voronoi_volume_A3": 13.9}, "nearest_atom_to_that_site_now_A": 2.29, "C_to_that_A": 3.52, "over_the_lowest_form_eV": {"r²SCAN": 1.2}}], "main_hops": [{"hop": 1, "between_forms": ["D", "one that isn't listed"], "atoms_that_move_A": [["C", 2.44]], "C_at_the_top": {"height_A": 1.49, "neighbours_A": {"Si": [1.86, 2.27, 2.29], "W": [1.98, 2.06]}, "next_atom_beyond_those_A": 3.12, "Voronoi_volume_A3": 12.1, "Bader_charge_e": -1.74}, "top_over_the_lowest_form_eV": {"r²SCAN": 1.48}}, {"hop": 2, "between_forms": ["D", "C"], "atoms_that_move_A": [["C", 1.92]], "C_at_the_top": {"height_A": 1.44, "neighbours_A": {"Si": [2.13, 2.17, 2.29, 2.68], "W": [2.25, 2.26, 2.5]}, "next_atom_beyond_those_A": 3.09, "Voronoi_volume_A3": 12.0, "Bader_charge_e": -1.48}, "top_over_its_two_ends_eV": {"r²SCAN": [0.31, 1.27]}, "top_over_the_lowest_form_eV": {"r²SCAN": 1.52}}], "lowest_route_along_[1-20]": {"hops_in_a_repeat": 7, "repeat_A": {"[1-20]": 2.15, "[21-5]": 3.97}, "highest_hop": 2, "migration_barrier_eV": {"r²SCAN": 1.52, "PBEsol": 1.63, "RPBE": 1.48}}, "lowest_route_along_[21-5]": {"hops_in_a_repeat": 7, "repeat_A": {"[1-20]": 2.15, "[21-5]": 3.97}, "highest_hop": 2, "migration_barrier_eV": {"r²SCAN": 1.52, "PBEsol": 1.63, "RPBE": 1.48}}}], "result": {"in the perfect crystal": {"migration_barrier_eV": {"r²SCAN": 1.73, "PBEsol": 1.92, "RPBE": 1.78}}, "along [1-20]": {"migration_barrier_eV": {"r²SCAN": 1.52, "PBEsol": 1.63, "RPBE": 1.48}}, "along [21-5]": {"migration_barrier_eV": {"r²SCAN": 1.52, "PBEsol": 1.63, "RPBE": 1.48}}, "segregation_energy_eV_negative_if_bound": {"r²SCAN": -1.31, "PBEsol": -1.29, "RPBE": -1.08}, "easiest_direction_less_the_perfect_crystal_eV": {"r²SCAN": -0.21, "PBEsol": -0.29, "RPBE": -0.31}, "agreement": "The methods agree on the sign. In r²SCAN, PBEsol and RPBE the migration barrier is lower along the boundary. They span 0.10 eV, or 32% of the largest.", "log10_rates": {"about": "The common logarithm of (kT/h) exp(−E/kT), per second, with that migration barrier as E. The prefactor is assumed, and entropies and correlation are left out, so it may be off by a few powers of ten. It's for a defect that is already there.", "at_100_C": {"easiest direction": {"r²SCAN": -7.6, "PBEsol": -9.1, "RPBE": -7.1, "spread": 2.0}, "perfect crystal": {"r²SCAN": -10.5, "PBEsol": -13.0, "RPBE": -11.2, "spread": 2.5}}, "at_400_C": {"easiest direction": {"r²SCAN": 1.8, "PBEsol": 0.9, "RPBE": 2.1, "spread": 1.2}, "perfect crystal": {"r²SCAN": 0.2, "PBEsol": -1.2, "RPBE": -0.2, "spread": 1.4}}}}, "structures": {"of": "C in place of Si, with one Si vacancy, at the boundary, relaxed in r²SCAN", "cell_A": [[9.3358, 3.9674, 0.0], [-2.8725, 7.9348, 0.0], [0.0, 0.0, 25.8618]], "boundary_at_z_A": 12.93, "symbols": "W W W W W W W W W Si Si Si Si Si Si Si Si Si Si Si Si Si Si Si Si Si Si W W W W W W W W W W W W W W W W W W W W W W W W W W W W W W W W W W W W W W W W W W W W W Si Si Si Si Si Si Si Si Si Si Si Si Si Si Si Si Si Si Si Si Si Si Si Si Si Si Si Si Si Si Si Si Si Si Si Si Si Si Si Si Si Si Si Si Si Si Si Si Si Si Si Si Si Si Si Si Si Si Si Si Si Si Si Si Si Si Si Si Si Si Si Si Si Si Si Si Si Si Si Si Si Si Si Si Si Si Si Si C", "lowest_form_A": [[5.83, -1.08, 0.0], [2.89, -0.89, 1.57], [2.89, -0.89, 24.29], [7.98, 2.88, 0.0], [5.04, 3.08, 1.57], [5.04, 3.08, 24.29], [10.14, 6.85, 0.0], [7.2, 7.05, 1.57], [7.2, 7.05, 24.29], [1.05, 0.14, 0.0], [3.85, -2.56, 0.0], [2.86, 1.69, 1.21], [5.04, 0.48, 1.99], [5.04, 0.48, 23.87], [2.86, 1.69, 24.65], [3.21, 4.11, 0.0], [6.0, 1.41, 0.0], [5.01, 5.66, 1.21], [7.2, 4.45, 1.99], [7.2, 4.45, 23.87], [5.01, 5.66, 24.65], [5.36, 8.08, 0.0], [8.16, 5.38, 0.0], [7.16, 9.62, 1.21], [9.35, 8.41, 1.99], [9.35, 8.41, 23.87], [7.16, 9.62, 24.65], [2.15, 3.32, 2.97], [4.33, -0.39, 4.36], [1.47, -0.12, 5.79], [5.78, 0.15, 7.21], [2.91, 0.42, 8.62], [5.09, -3.28, 10.02], [4.33, 0.99, 11.55], [1.3, 1.07, 12.95], [4.25, 0.83, 14.37], [4.99, -3.34, 15.77], [2.85, 0.38, 17.23], [5.71, 0.11, 18.65], [1.42, -0.14, 20.07], [4.29, -0.41, 21.5], [2.13, 3.3, 22.89], [4.31, 7.28, 2.98], [6.48, 3.58, 4.36], [3.62, 3.85, 5.8], [7.94, 4.11, 7.19], [5.07, 4.38, 8.65], [7.26, 0.67, 10.02], [6.53, 4.87, 11.4], [3.45, 5.09, 12.86], [6.43, 4.82, 14.49], [7.16, 0.62, 15.84], [4.98, 4.34, 17.22], [7.87, 4.08, 18.68], [3.57, 3.82, 20.06], [6.45, 3.56, 21.5], [4.29, 7.27, 22.89], [6.46, 11.25, 2.97], [8.64, 7.54, 4.36], [5.78, 7.82, 5.8], [10.09, 8.08, 7.19], [7.26, 8.35, 8.65], [9.41, 4.61, 9.99], [8.83, 8.82, 11.45], [5.68, 9.0, 12.93], [8.54, 8.79, 14.5], [9.31, 4.59, 15.87], [7.15, 8.31, 17.26], [10.03, 8.05, 18.66], [5.72, 7.79, 20.07], [8.6, 7.53, 21.5], [6.44, 11.24, 22.89], [5.07, -2.06, 2.46], [2.15, 0.75, 3.44], [4.33, 2.18, 3.88], [4.33, -2.94, 4.87], [1.48, 2.45, 5.3], [3.62, 1.29, 6.28], [3.64, -1.25, 6.75], [5.78, -2.4, 7.71], [2.91, 2.97, 8.18], [2.95, -2.13, 9.12], [5.03, -0.71, 9.76], [2.18, 2.1, 10.67], [2.27, -0.44, 10.98], [6.23, -0.19, 12.9], [4.21, -1.71, 13.86], [2.1, -0.49, 14.9], [2.14, 2.03, 15.24], [5.0, -0.77, 16.22], [2.84, -2.19, 16.75], [2.84, 2.94, 17.68], [5.71, -2.46, 18.15], [3.57, -1.28, 19.12], [3.56, 1.26, 19.58], [1.43, 2.43, 20.57], [4.29, -2.96, 20.99], [4.3, 2.17, 21.98], [2.12, 0.74, 22.42], [5.05, -2.07, 23.4], [7.22, 1.91, 2.47], [4.3, 4.72, 3.45], [6.49, 6.15, 3.88], [6.48, 1.02, 4.88], [3.62, 6.42, 5.3], [5.77, 5.25, 6.28], [5.78, 2.71, 6.75], [7.94, 1.54, 7.7], [5.07, 6.94, 8.14], [5.06, 1.79, 9.15], [7.26, 3.24, 9.54], [4.32, 6.06, 10.51], [4.31, 3.45, 11.06], [6.55, 2.32, 11.73], [8.34, 3.82, 13.0], [5.5, 6.51, 12.92], [6.4, 2.24, 14.1], [4.2, 3.43, 14.68], [4.24, 5.99, 15.33], [7.16, 3.19, 16.32], [4.98, 1.76, 16.72], [4.99, 6.89, 17.73], [7.86, 1.5, 18.17], [5.72, 2.68, 19.12], [5.71, 5.22, 19.59], [3.58, 6.4, 20.56], [6.44, 1.0, 20.99], [6.46, 6.13, 21.98], [4.28, 4.7, 22.42], [7.21, 1.9, 23.39], [9.38, 5.88, 2.46], [6.46, 8.68, 3.44], [8.64, 10.12, 3.88], [8.64, 4.99, 4.86], [5.78, 10.38, 5.29], [7.94, 9.22, 6.26], [7.95, 6.68, 6.73], [10.1, 5.51, 7.7], [7.24, 10.9, 8.13], [7.23, 5.77, 9.1], [9.44, 7.18, 9.52], [6.5, 10.01, 10.53], [6.54, 7.46, 10.98], [8.73, 6.25, 11.72], [10.52, 7.57, 13.33], [7.65, 10.49, 12.88], [8.55, 6.21, 14.16], [6.42, 7.43, 14.92], [6.38, 9.98, 15.35], [9.33, 7.16, 16.34], [7.14, 5.73, 16.78], [7.16, 10.86, 17.74], [10.03, 5.47, 18.17], [7.88, 6.65, 19.14], [7.88, 9.19, 19.6], [5.73, 10.36, 20.57], [8.6, 4.97, 21.0], [8.61, 10.1, 21.99], [6.43, 8.67, 22.42], [9.36, 5.87, 23.4], [4.39, -2.89, 12.02]], "top_of_the_easiest_route_A": [[5.83, -1.08, 0.0], [2.89, -0.89, 1.57], [2.89, -0.89, 24.29], [7.98, 2.88, 0.0], [5.04, 3.08, 1.57], [5.04, 3.08, 24.29], [10.14, 6.85, 0.0], [7.2, 7.05, 1.57], [7.2, 7.05, 24.29], [1.05, 0.14, 0.0], [3.85, -2.56, 0.0], [2.86, 1.69, 1.21], [5.04, 0.48, 1.99], [5.04, 0.48, 23.87], [2.86, 1.69, 24.65], [3.21, 4.11, 0.0], [6.0, 1.41, 0.0], [5.01, 5.66, 1.21], [7.2, 4.45, 1.99], [7.2, 4.45, 23.87], [5.01, 5.66, 24.65], [5.36, 8.08, 0.0], [8.16, 5.38, 0.0], [7.16, 9.62, 1.21], [9.35, 8.41, 1.99], [9.35, 8.41, 23.87], [7.16, 9.62, 24.65], [2.14, 3.31, 2.96], [4.3, -0.4, 4.35], [1.43, -0.13, 5.78], [5.72, 0.13, 7.18], [2.86, 0.4, 8.59], [5.0, -3.26, 10.1], [4.26, 0.82, 11.37], [1.33, 1.1, 12.94], [4.37, 0.87, 14.41], [5.08, -3.32, 15.87], [2.91, 0.39, 17.24], [5.77, 0.12, 18.68], [1.46, -0.14, 20.08], [4.32, -0.4, 21.51], [2.15, 3.31, 22.9], [4.29, 7.28, 2.96], [6.46, 3.57, 4.35], [3.58, 3.84, 5.78], [7.88, 4.1, 7.19], [4.99, 4.37, 8.58], [7.17, 0.62, 9.97], [6.42, 4.94, 11.35], [3.48, 5.08, 12.87], [6.49, 4.83, 14.45], [7.23, 0.64, 15.88], [5.07, 4.35, 17.24], [7.92, 4.09, 18.68], [3.62, 3.83, 20.08], [6.48, 3.56, 21.51], [4.31, 7.28, 22.9], [6.45, 11.25, 2.96], [8.61, 7.54, 4.36], [5.73, 7.81, 5.77], [10.05, 8.07, 7.2], [7.17, 8.34, 8.57], [9.33, 4.61, 10.01], [8.5, 8.79, 11.36], [5.72, 8.99, 12.97], [8.66, 8.82, 14.46], [9.38, 4.61, 15.89], [7.22, 8.32, 17.25], [10.08, 8.06, 18.68], [5.77, 7.8, 20.08], [8.63, 7.53, 21.51], [6.46, 11.25, 22.9], [5.06, -2.06, 2.46], [2.13, 0.74, 3.44], [4.31, 2.18, 3.87], [4.3, -2.95, 4.86], [1.44, 2.44, 5.29], [3.57, 1.27, 6.26], [3.58, -1.27, 6.72], [5.72, -2.44, 7.69], [2.87, 2.96, 8.15], [2.86, -2.18, 9.14], [4.98, -0.75, 9.51], [2.12, 2.05, 10.51], [1.2, -1.4, 12.93], [2.18, -0.51, 10.97], [3.32, 2.56, 12.9], [4.37, -1.71, 14.02], [2.19, -0.48, 14.89], [2.15, 2.05, 15.32], [5.09, -0.76, 16.28], [2.91, -2.18, 16.75], [2.91, 2.95, 17.73], [5.77, -2.44, 18.16], [3.62, -1.27, 19.14], [3.61, 1.26, 19.6], [1.46, 2.44, 20.57], [4.32, -2.95, 21.0], [4.33, 2.17, 21.99], [2.14, 0.74, 22.42], [5.07, -2.06, 23.4], [7.21, 1.91, 2.46], [4.28, 4.71, 3.44], [6.46, 6.14, 3.87], [6.45, 1.02, 4.86], [3.59, 6.41, 5.29], [5.73, 5.24, 6.25], [5.74, 2.7, 6.73], [7.88, 1.54, 7.69], [5.01, 6.95, 8.13], [5.03, 1.79, 9.13], [7.13, 3.2, 9.65], [4.33, 6.04, 10.43], [4.44, 3.42, 10.98], [6.19, -0.04, 12.77], [8.23, 3.7, 12.71], [5.48, 6.54, 12.96], [6.58, 2.23, 14.01], [4.34, 3.47, 14.88], [4.31, 6.01, 15.34], [7.24, 3.2, 16.29], [5.07, 1.78, 16.75], [5.06, 6.91, 17.74], [7.92, 1.52, 18.17], [5.77, 2.69, 19.13], [5.76, 5.23, 19.6], [3.62, 6.4, 20.57], [6.47, 1.01, 21.0], [6.48, 6.14, 21.99], [4.3, 4.71, 22.42], [7.22, 1.9, 23.4], [9.36, 5.87, 2.46], [6.44, 8.68, 3.43], [8.62, 10.11, 3.87], [8.6, 4.98, 4.87], [5.74, 10.38, 5.29], [7.89, 9.21, 6.26], [7.89, 6.67, 6.72], [10.03, 5.49, 7.69], [7.16, 10.88, 8.13], [7.16, 5.76, 9.07], [9.34, 7.2, 9.53], [6.34, 9.99, 10.54], [6.45, 7.46, 10.94], [8.62, 6.26, 11.71], [10.46, 7.86, 12.74], [8.68, 6.22, 14.13], [6.51, 7.45, 14.9], [6.46, 9.99, 15.33], [9.41, 7.19, 16.32], [7.21, 5.74, 16.76], [7.22, 10.88, 17.74], [10.08, 5.49, 18.17], [7.93, 6.66, 19.14], [7.92, 9.2, 19.61], [5.77, 10.37, 20.58], [8.63, 4.98, 21.0], [8.64, 10.11, 21.99], [6.45, 8.67, 22.42], [9.38, 5.87, 23.4], [5.21, -1.49, 11.49]]}, "run_times": ["search for forms and paths on the learned potential PET-MAD (161 atoms): 4,725 s on 16 vCPUs (AMD EPYC).", "r²SCAN relaxations of forms, paths and saddles in the DFT code, 64 runs (80 to 161 atoms): 33 to 1,595 s each on 8 vCPUs (AMD EPYC, AMD EPYC 9755, Intel Xeon, Intel Xeon 6975P-C, Intel Xeon Platinum 8259CL).", "search for forms and paths on the learned potential PET-MAD, 25 runs (80 to 161 atoms): 2 to 3,248 s each on 8 vCPUs (AMD EPYC, Intel Xeon).", "r²SCAN single point, with a search for lower electronic states, in the DFT code, 8 runs (161 to 432 atoms): 29 to 95 s each on one H100.", "PBEsol stresses of the perfect crystal, for its lattice, in the DFT code (3 atoms): 22 s on 16 vCPUs (AMD EPYC).", "PBEsol single point, with a search for lower electronic states, in the DFT code, 5 runs (161 to 432 atoms): 19 to 34 s each on one H100.", "RPBE stresses of the perfect crystal, for its lattice, in the DFT code (3 atoms): 25 s on 16 vCPUs (AMD EPYC).", "RPBE single point, with a search for lower electronic states, in the DFT code, 5 runs (161 to 432 atoms): 19 to 38 s each on one H100.", "r²SCAN single point, with a search for lower electronic states, in the DFT code (162 atoms): 395 s on 16 vCPUs (AMD EPYC).", "PBEsol single point, with a search for lower electronic states, in the DFT code (162 atoms): 316 s on 16 vCPUs (AMD EPYC).", "RPBE single point, with a search for lower electronic states, in the DFT code (162 atoms): 267 s on 16 vCPUs (AMD EPYC).", "r²SCAN single point, with a search for lower electronic states, in the DFT code, 8 runs (80 to 81 atoms): 251 to 371 s each on 8 vCPUs (AMD EPYC, AMD EPYC 9755, Intel Xeon).", "PBEsol single point, with a search for lower electronic states, in the DFT code, 4 runs (80 to 81 atoms): 129 to 182 s each on 8 vCPUs (AMD EPYC, AMD EPYC 9755).", "RPBE single point, with a search for lower electronic states, in the DFT code, 4 runs (80 to 81 atoms): 112 to 154 s each on 8 vCPUs (AMD EPYC, AMD EPYC 9755).", "r²SCAN relaxation (80 atoms): 115 s on 8 vCPUs (Intel Xeon).", "r²SCAN relaxation (431 atoms): 16 s on one H100."]}